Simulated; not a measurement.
{"series": "Wet etching by H₃O⁺ (hydrolysis), with 1 further water molecule: Si–OSi(OH)₃, with OH or F on the centre", "what_changes": "the number of F groups on the centre", "about": "These values are gathered from the members' own records, and the series may have further members that aren't given here. A pair of members is compared in the methods that have both. The methods disagree on it if two put it in opposite orders, each by more than any stated margin, and it's otherwise too close to tell if one is within that margin. Signs are counted likewise. A percentage is null where the mean size is within the margin. Agreement between methods doesn't show that they're right.", "quantities": [{"quantity": "the free-energy barrier at 25 °C, in kJ/mol, as the largest rise from the separate reactants, their complex or an intermediate", "methods_and_checks": ["Each cluster is a free molecule, whose name gives the bond that breaks after a dash, or as atoms 1 and 2 of its SMILES, and one step's rate isn't a film's etch rate. The functionals' values are def2-TZVPD single points by PySCF 2.15.1, in SMD water unless another continuum is named, on B3LYP-D4's structures, which a learned potential proposed, and with B3LYP-D4's vibrations. Any CCSD(T) is Psi4 1.11's DLPNO, with MP2's correction to the basis limit and ωB97M-V's solvation. The separate reactants are the cluster alone, and the etchant with its waters, each at 1 mol/L but for water, which is pure. Every method's barrier is along the path whose top is the lowest found by ωB97M-V, though it may start from a minimum beside that path, and every method's highest free energy is on that same path, which needn't be the lowest by the other methods. These calculations missed their check against measurements. ωB97M-V's barriers are 13 kJ/mol (17%) off on average for molecules in water, and order 49 of 53 clearly different pairs rightly, but its differences are about as far off as the measured ones are large. Against films' etch rates it's 27 kJ/mol (30%) off for Si, Ge and their compounds, and 44 (54%) too low for metals' oxides. It orders only 24 of 35 clear pairs of films rightly, and wrongly makes nitride faster than silica in dilute HF, and Ge slower than Si in H₂O₂.", "The continuum alone hydrates a small ion too weakly, so with few waters the separate reactants lie too high, by tens of kJ/mol where there are none, and the levels above them are too low. The barrier can still be much higher, with so little water to carry a proton or hydrate the group that leaves.", "Water's own path also runs in such a bath, so a barrier above water's doesn't mean that this etchant slows the step."], "members": [{"member": "Si(OH)₃–OSi(OH)₃", "note": "Associative.", "ωB97M-V": 83.0, "PBE0-D3(BJ)": 84.9, "r²SCAN-D4": 84.3, "LC-ωPBE-D3(BJ)": 85.9, "CCSD(T)": 87.4, "ωB97M-V in C-PCM": 73.3}, {"member": "Si(OH)₂F–OSi(OH)₃", "note": "Associative.", "ωB97M-V": 88.8, "PBE0-D3(BJ)": 91.2, "r²SCAN-D4": 89.2, "LC-ωPBE-D3(BJ)": 90.7, "CCSD(T)": 95.2, "ωB97M-V in C-PCM": 87.2}, {"member": "SiF₃–OSi(OH)₃", "note": "Associative. Its record lists a doubt.", "ωB97M-V": 103.4, "PBE0-D3(BJ)": 106.5, "r²SCAN-D4": 101.5, "LC-ωPBE-D3(BJ)": 103.6, "CCSD(T)": 111.2}]}, {"quantity": "the path's highest free energy above the separate reactants at 25 °C, in kJ/mol", "methods_and_checks": ["Each cluster is a free molecule, whose name gives the bond that breaks after a dash, or as atoms 1 and 2 of its SMILES, and one step's rate isn't a film's etch rate. The functionals' values are def2-TZVPD single points by PySCF 2.15.1, in SMD water unless another continuum is named, on B3LYP-D4's structures, which a learned potential proposed, and with B3LYP-D4's vibrations. Any CCSD(T) is Psi4 1.11's DLPNO, with MP2's correction to the basis limit and ωB97M-V's solvation. The separate reactants are the cluster alone, and the etchant with its waters, each at 1 mol/L but for water, which is pure. Every method's barrier is along the path whose top is the lowest found by ωB97M-V, though it may start from a minimum beside that path, and every method's highest free energy is on that same path, which needn't be the lowest by the other methods. These calculations missed their check against measurements. ωB97M-V's barriers are 13 kJ/mol (17%) off on average for molecules in water, and order 49 of 53 clearly different pairs rightly, but its differences are about as far off as the measured ones are large. Against films' etch rates it's 27 kJ/mol (30%) off for Si, Ge and their compounds, and 44 (54%) too low for metals' oxides. It orders only 24 of 35 clear pairs of films rightly, and wrongly makes nitride faster than silica in dilute HF, and Ge slower than Si in H₂O₂.", "The continuum alone hydrates a small ion too weakly, so with few waters the separate reactants lie too high, by tens of kJ/mol where there are none, and the levels above them are too low. The barrier can still be much higher, with so little water to carry a proton or hydrate the group that leaves.", "Water's own path also runs in such a bath, so a barrier above water's doesn't mean that this etchant slows the step."], "members": [{"member": "Si(OH)₃–OSi(OH)₃", "ωB97M-V": 83.0, "PBE0-D3(BJ)": 84.9, "r²SCAN-D4": 84.3, "LC-ωPBE-D3(BJ)": 85.9, "CCSD(T)": 87.4, "ωB97M-V in C-PCM": 73.3}, {"member": "Si(OH)₂F–OSi(OH)₃", "ωB97M-V": 88.8, "PBE0-D3(BJ)": 91.2, "r²SCAN-D4": 89.2, "LC-ωPBE-D3(BJ)": 90.7, "CCSD(T)": 95.2, "ωB97M-V in C-PCM": 87.2}, {"member": "SiF₃–OSi(OH)₃", "ωB97M-V": 103.4, "PBE0-D3(BJ)": 106.5, "r²SCAN-D4": 101.5, "LC-ωPBE-D3(BJ)": 103.6, "CCSD(T)": 111.2}]}]}